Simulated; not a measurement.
{"formula": "CaGe2As2", "space_group": "P4_2mc", "property": "band gap", "method": {"name": "HSE06, without phonons or spin–orbit coupling, but for the values that name the coupling", "program": "dft", "known_error": "In our tests on 27 semiconductors to which it gave under 1 eV, HSE06 missed the measured gap by 0.2 eV on average."}, "notes": ["HSE06's band edges were sought on its k-mesh, at points where the ground state's bands lie at or near their edges, and where its own levels pointed to a narrower gap. So a place that symmetry doesn't fix is usually taken from those bands, and is only rough.", "The change that spin–orbit coupling makes to the gap is from HSE06 made self-consistent with it.", "Coordinates of k are in the reciprocal axes of the conventional cell."], "caution": "The crystal's structure or ground state is in some doubt; see the notes after the results.", "structure": {"cell": {"a": 7.616, "c": 8.308}, "sites": [["Ca", "2a", 0, 0, 0], ["Ca", "2c", 0, 0.5, 0.0294], ["Ge", "4e", 0.1621, 0.5, 0.6185], ["Ge", "4e", 0.3312, 0.5, 0.3702], ["As", "8f", 0.2238, 0.2325, 0.7627]], "relaxed_in": "r²SCAN", "starting_structure": "a guess, made by putting other elements into another crystal's structure, and relaxing or resizing it with learned potentials"}, "values": {"band_gap_eV": 0.19, "gap_type": "indirect", "valence_top_at": "Γ", "conduction_bottom_at": "near k = (0.5, 0, 0.4)", "least_direct_gap_eV": 0.51, "least_direct_gap_at": "Γ", "band_gap_with_spin_orbit_eV": 0.2, "least_direct_gap_with_spin_orbit_eV": 0.52}, "ground_state": {"method": "r²SCAN", "program": "dft", "energy_above_hull_meV_per_atom": 105, "band_gap_eV": 0.0, "magnetic_order": "none"}, "notes_on_the_results": {"notes": ["The remaining notes are on the crystal's structure and ground state.", "The ground state's bands, in r²SCAN, touch or overlap only slightly, and that functional can close a real gap."]}, "run_times": {"this_property": ["HSE06 single point with band energies, 6 runs (20 atoms): from 29 s (8 k-points, bands at 4 k-points) to 79 s (3×3×3 k-mesh, bands at 5 k-points) on 16 vCPUs, summing to 5.5 min.", "r²SCAN+SOC single point with band energies (20 atoms, 54 k-points, with a search for the band edges over many further k-points): 36 s on 16 vCPUs (AMD EPYC).", "HSE06+SOC single point with band energies, 2 runs (20 atoms, 3×3×3 k-mesh): 14 min (bands at 2 k-points) and 14 min (bands at 5 k-points) on 8 vCPUs (AMD EPYC).", "Together these used 5.3 vCPU-hours."]}}